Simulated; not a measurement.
{"material": "R-3c Ti₂O₃(0001) on C2/m MnPS₃(001)", "family": "metals on semiconductors and insulators", "design": {"substrate": "MnPS3", "film": "Ti2O3", "fit": 1}, "method": "One abrupt interface between two stoichiometric slabs in vacuum, at 0 K, with the film strained to the substrate. Indices are on the axes of each space group's standard setting. Each crystal was relaxed beforehand in r²SCAN+rVV10 in VASP. The learned potential PET-MAD ranked its faces and endings, and with D3 chose the arrangement, and but for magnetic metals and some other magnets set the film's thinning and inner displacements and each slab's far face, which DFT holds as they are. r²SCAN+rVV10 in our DFT code (PAW, 480 eV, dipole correction) relaxed up to 6 Å on each side of the interface, and the same atoms of each slab alone, for up to three pairs of endings. The values are those of the pair with the highest work of separation less the cost of its two cuts, which is the potential's less what the bare slabs gain in DFT. Band edges are those of the unstrained bulk crystals in HSE06, plus any spin–orbit shift from r²SCAN in VASP, lined up by the atoms' potentials in each slab's middle, and followed to the interface along any field there.", "check_against_measurements": {"summary": "The barriers were compared with published measurements on 249 pairs, whatever face was measured and with a pair's two barriers related by its measured gap, and were 0.45 eV off for electrons and 0.53 for holes (root mean square), with the largest misses on wide gaps. Their differences between two substrates under one metal beat predicting none, though for electrons only narrowly without the gaps of over 5 eV, but those between two metals on one substrate didn't: they were 0.44 eV off against 0.38, though 70% of those measured at 0.2 eV or more had the right sign. The works were compared with those of 62 pairs, mostly from liquid drops on ceramics or glass and then raised by 28% (the median by which the solid metals' calculated surface energies exceed their liquids' measured surface tensions), and were 0.76 J/m² too high on average, most of all on nitrides, SiC and diamond, and their differences were worse than predicting none (1.04 against 0.54 J/m²). The dipole is unchecked. Where two metals' barriers were calculated to differ by 0.65 eV or more, the measured difference was typically a third of that, so a ranking of metals is the calculation's, and may not hold in real contacts. The 25 electron barriers that were calculated at 0.6 eV or less, with 1.5 eV or more for holes, were 0.5 eV too low on average. About a fifth of the library was added after this comparison: most of its magnets, ordered alloys and semimetals, every crystal of over 24 atoms, and those with Pr, Nd or a noble gas. Eleven electron barriers with those metals, seven of them Cr's, were then 0.77 eV off, or 0.43 without Cr on BN, which was 2.2 eV too low. Three more were stopped unfinished.", "properties": {"electron barrier": {"bar": "missed, with an error in a change of substrate of 0.63 eV, against a bar of 0.40 and 1.31 for predicting no change", "least_change_taken_as_resolved": "0.65 eV"}, "hole barrier": {"bar": "missed, with an error in a change of substrate of 0.80 eV, against a bar of 0.40 and 1.71 for predicting no change", "least_change_taken_as_resolved": "0.8 eV"}}, "failed": {"a barrier's change between two metals on one substrate": "an error of 0.44 eV, against a bar of 0.40 and 0.38 for predicting no change", "work of separation": "an error in a change of 1.04 J/m², against a bar of 0.45 and 0.54 for predicting no change"}}, "known_limit": "Against measurements of liquid metals on crystals with a gap, this method's works of separation did worse than predicting no change. They are those of ideal, clean faces, and can be many times the measured ones, above all on diamond, SiC and nitrides.", "warnings": ["HSE06 can miss a magnet's gap by over 1 eV. It makes those of iron(III)'s and chromium(III)'s oxides too wide, and those of manganese(II)'s compounds too narrow.", "Nothing tests how far the two crystals would react in time, or whether this interface could be grown. Other faces, endings or oxygen contents can give very different values."], "caution": "Some of these results are doubtful; see the notes after them.", "substrate": {"formula": "MnPS3", "space_group": "C2/m", "lattice_lengths_A": [6.027, 10.438, 6.794], "face": "(001)", "cells_in_the_ending": 1, "outer_planes_before_relaxing": "S₃, P at 0.5 Å, Mn₂ at 1.6 Å, P at 2.7 Å", "on_the_relaxed_bare_face": "each element's outermost atom lies at a depth of 0.0 Å for S, 0.5 Å for P and 1.6 Å for Mn", "space_group_note": "The group is that without the spins. The cell was relaxed in a magnetic order of lower symmetry.", "hse06_gap_eV": 2.99, "r2scan_rvv10_gap_without_spin_orbit_coupling_eV": 1.91, "spin_orbit_coupling_included": false, "bare_ionisation_energy_eV": 6.69, "bare_electron_affinity_eV": 3.7}, "film": {"formula": "Ti2O3", "space_group": "R-3c", "lattice_lengths_A": [5.09, 5.09, 13.769], "face": "(0001)", "cells_in_the_ending": 1, "outer_planes_before_relaxing": "Ti, O₃ at 1.0 Å, Ti at 2.0 Å, Ti at 2.3 Å", "on_the_relaxed_bare_face": "each element's outermost atom lies at a depth of 0.0 Å for Ti and 0.4 Å for O", "note": "The lattice lengths are the unstrained crystal's, and the bare levels the strained film's.", "bare_work_function_eV": 3.57}, "fit": "4 cells of Ti₂O₃(0001) on 3 of MnPS₃(001), with [11-20] along [010], in 94.4 Å² and 210 atoms; the film is strained by +2.5% and +2.5% in the plane and −3.0% along its normal", "values": {"electron_barrier_eV": 0.9, "hole_barrier_eV": 2.09, "work_of_separation_J_per_m2": 1.69, "shortest_distance_across_A": 2.34, "interface_dipole_eV": -1.03}, "standard_errors": {}, "definitions": {"electron_barrier_eV": "The substrate's conduction edge less the Fermi level.", "hole_barrier_eV": "The Fermi level less the substrate's valence edge.", "work_of_separation_J_per_m2": "The energy to part the interface into two relaxed slabs, with the film still strained.", "shortest_distance_across_A": "The shortest distance between an atom of the substrate and one of the film.", "interface_dipole_eV": "How far joining raises the film's levels against the substrate's, from where a common vacuum level puts them."}, "search": ["the learned potential PET-MAD, with D3's dispersion, relaxed 32 placings, and has a work of separation of 0.85 J/m² for this one", "MnPS₃ ends, before relaxing and in one cell of its face, in S₃, P at 0.5 Å, Mn₂ at 1.6 Å, P at 2.7 Å", "Ti₂O₃ ends, before relaxing and in one cell of its face, in Ti, O₃ at 1.0 Å, Ti at 2.0 Å, Ti at 2.3 Å", "the potential has no spin, and was given Mg in place of Mn", "in the search, magnetic MnPS₃ kept its bulk's structure throughout"], "other_endings": [], "bonding": "shortest distance across 2.34 Å (Ti–S, the film's atom first); contacts within 1.17 times their covalent radii and 0.7 Å of both atoms' shortest: Ti–S 7.4 per nm² at 2.34–2.96 Å, Ti–P 1.1 per nm² at 2.41 Å", "magnetism": ["bulk MnPS₃ is antiferromagnetic, with 4.4 µB on Mn, which came lowest from 10 collinear starts in VASP's r²SCAN before it was relaxed, though another nearly ties with it; longer and non-collinear orders weren't tried, and the real crystal's may differ", "in our DFT code's spheres, which differ from VASP's, its magnetic atoms nearest the interface have 4.1 to 4.2 µB on Mn, against 4.3 µB on Mn at the bare face; inside the slab they have 4.3 µB on Mn", "MnPS₃'s cells are counted as magnetic ones, and its slab's moments needn't cancel", "with spins started as in the bulk, the joined cell has −10.1 µB, and its parts 0.0"], "moments_of_the_structures_atoms_bohr_magnetons": [0.0, -0.0, 0.0, 0.0, 4.33, -4.33, 0.0, -0.0, 0.0, 0.0, -0.0, -0.0, 0.0, 0.0, 4.33, -4.33, 0.0, -0.0, 0.0, -0.0, -0.0, -0.0, -0.0, -0.0, 4.15, -4.24, 0.0, 0.01, -0.0, 0.0, 0.0, -0.0, 0.0, 0.0, 4.33, -4.33, 0.0, -0.0, 0.0, 0.0, -0.0, -0.0, 0.0, -0.0, 4.33, -4.33, 0.0, -0.0, 0.0, -0.0, 0.0, 0.0, -0.0, 0.0, 4.17, -4.13, 0.0, 0.0, 0.01, 0.0, 0.0, -0.0, 0.0, 0.0, 4.33, -4.33, 0.0, -0.0, 0.0, 0.0, -0.0, -0.0, 0.0, 0.0, 4.33, -4.33, 0.0, -0.0, 0.0, 0.0, -0.0, -0.0, 0.0, -0.0, 4.23, -4.2, -0.0, -0.0, -0.01, -0.0, -0.54, 0.03, 0.03, 0.03, -0.2, -0.48, 0.0, 0.0, 0.0, -0.14, 0.07, -0.0, -0.0, -0.0, 0.08, 0.14, -0.0, -0.0, -0.0, 0.13, -0.09, -0.01, -0.01, -0.01, 0.52, -0.13, -0.0, -0.01, -0.0, -0.03, -0.54, 0.03, 0.03, 0.03, -0.2, -0.48, 0.0, 0.0, 0.0, -0.14, 0.07, -0.0, -0.0, -0.0, 0.07, 0.13, -0.0, -0.0, -0.0, 0.08, -0.09, 0.0, 0.01, 0.01, -0.56, -0.07, 0.01, 0.02, 0.01, -0.15, -0.54, 0.03, 0.03, 0.03, -0.2, -0.48, 0.0, 0.0, 0.0, -0.14, 0.07, -0.0, -0.0, -0.0, 0.05, 0.13, -0.0, -0.0, -0.0, 0.13, -0.07, 0.01, 0.02, 0.0, -0.54, -0.19, 0.01, 0.01, 0.01, -0.07, -0.54, 0.03, 0.03, 0.03, -0.2, -0.48, 0.0, 0.0, 0.0, -0.14, 0.07, -0.0, -0.0, -0.0, 0.14, 0.13, -0.0, -0.0, -0.0, 0.07, -0.16, 0.01, 0.0, 0.01, -0.53, -0.09, 0.02, 0.01, 0.01, -0.1], "structure": {"cell_A": [[0.0, 10.438, 0.0], [-9.041, 5.219, 0.0], [0.0, 0.0, 44.8]], "symbols": "S S S P Mn Mn P S S S S S S P Mn Mn P S S S S S S P Mn Mn P S S S S S S P Mn Mn P S S S S S S P Mn Mn P S S S S S S P Mn Mn P S S S S S S P Mn Mn P S S S S S S P Mn Mn P S S S S S S P Mn Mn P S S S Ti O O O Ti Ti O O O Ti Ti O O O Ti Ti O O O Ti Ti O O O Ti Ti O O O Ti Ti O O O Ti Ti O O O Ti Ti O O O Ti Ti O O O Ti Ti O O O Ti Ti O O O Ti Ti O O O Ti Ti O O O Ti Ti O O O Ti Ti O O O Ti Ti O O O Ti Ti O O O Ti Ti O O O Ti Ti O O O Ti Ti O O O Ti Ti O O O Ti Ti O O O Ti Ti O O O Ti", "substrate_atoms": 90, "positions_from_the_learned_potential_A": [[-9.02, 13.96, 7.1], [-3.0, 6.92, 7.1], [-8.95, 10.44, 7.11], [-6.99, 10.44, 7.62], [-3.98, 8.69, 8.72], [-0.96, 6.96, 8.72], [-0.96, 10.44, 9.81], [-5.03, 10.44, 10.32], [-7.97, 12.13, 10.33], [-1.94, 8.74, 10.33], [-4.02, 8.74, 13.6], [-1.01, 6.92, 13.6], [-6.96, 10.44, 13.6], [-1.98, 5.22, 14.11], [-1.99, 8.69, 15.21], [-8.01, 12.18, 15.21], [-5.0, 10.44, 16.31], [-3.04, 10.44, 16.82], [-2.97, 6.92, 16.83], [-8.99, 13.96, 16.83], [-2.03, 8.74, 20.09], [-8.06, 12.13, 20.09], [-1.96, 5.22, 20.1], [-9.04, 10.44, 20.61], [0.0, 8.69, 21.71], [-3.01, 6.96, 21.71], [-3.02, 10.44, 22.81], [-1.06, 10.44, 23.32], [-0.98, 6.92, 23.33], [-3.99, 8.74, 23.33], [-6.01, 8.74, 7.1], [-9.02, 6.92, 7.1], [-5.93, 5.22, 7.11], [-3.97, 5.22, 7.62], [-0.96, 3.48, 8.72], [-6.99, 6.96, 8.72], [-6.99, 10.44, 9.81], [-2.02, 5.22, 10.32], [-4.95, 6.92, 10.33], [-7.97, 8.74, 10.33], [-1.01, 3.52, 13.6], [-7.04, 6.92, 13.6], [-3.95, 5.22, 13.6], [-8.01, 5.22, 14.11], [-8.01, 8.69, 15.21], [-5.0, 6.96, 15.21], [-1.99, 5.22, 16.31], [-0.03, 5.22, 16.82], [-8.99, 6.92, 16.83], [-5.98, 8.74, 16.83], [-8.06, 8.74, 20.09], [-5.05, 6.92, 20.09], [-7.99, 5.22, 20.1], [-6.02, 5.22, 20.61], [-6.03, 8.69, 21.71], [0.0, 1.74, 21.71], [-0.0, 5.22, 22.81], [-7.08, 10.44, 23.32], [-7.01, 6.92, 23.33], [-0.98, 3.52, 23.33], [-3.0, 3.52, 7.1], [-6.01, 12.13, 7.1], [-2.92, 10.44, 7.11], [-0.96, 10.44, 7.62], [-6.99, 13.91, 8.72], [-3.98, 12.18, 8.72], [-3.98, 5.22, 9.81], [-8.04, 5.22, 10.32], [-1.94, 1.7, 10.33], [-4.95, 3.52, 10.33], [-7.04, 13.96, 13.6], [-4.02, 12.13, 13.6], [-0.93, 10.44, 13.6], [-5.0, 10.44, 14.11], [-5.0, 3.48, 15.21], [-1.99, 1.74, 15.21], [-8.02, 5.22, 16.31], [-6.06, 5.22, 16.82], [-5.98, 12.13, 16.83], [-2.97, 3.52, 16.83], [-5.05, 3.52, 20.09], [-2.03, 1.7, 20.09], [-4.97, 10.44, 20.1], [-3.01, 10.44, 20.61], [-3.01, 3.48, 21.71], [-6.03, 12.18, 21.71], [-6.03, 5.22, 22.81], [-4.07, 5.22, 23.32], [-3.99, 12.13, 23.33], [-7.01, 13.96, 23.33], [-4.08, 10.12, 37.7], [-7.04, 11.89, 37.3], [-4.14, 11.9, 37.29], [-5.59, 3.97, 37.3], [-2.57, 7.51, 36.32], [-5.59, 12.74, 36.15], [-5.67, 11.0, 35.09], [-4.05, 8.31, 35.09], [-2.53, 11.06, 35.09], [-4.08, 10.12, 34.14], [-2.58, 7.51, 33.82], [-5.5, 9.31, 32.86], [-2.66, 9.31, 32.86], [-4.08, 11.76, 32.86], [-5.59, 12.73, 31.91], [-4.08, 10.12, 31.59], [-4.18, 3.11, 30.64], [-7.01, 13.55, 30.64], [-5.59, 11.1, 30.64], [-2.58, 7.51, 29.67], [-5.59, 12.74, 29.37], [-4.0, 11.86, 28.42], [-5.63, 9.34, 28.44], [-2.62, 9.17, 28.4], [-4.14, 10.14, 27.35], [-2.59, 7.48, 27.18], [-2.63, 10.94, 26.22], [-5.53, 11.05, 26.2], [-4.17, 8.4, 26.31], [-5.6, 12.73, 25.47], [-4.08, 4.9, 37.7], [-7.04, 6.67, 37.3], [-4.14, 6.68, 37.29], [-5.59, 9.18, 37.3], [-2.57, 2.29, 36.32], [-5.59, 7.52, 36.15], [-5.67, 5.78, 35.09], [-4.05, 3.09, 35.09], [-2.53, 5.84, 35.09], [-4.08, 4.9, 34.14], [-2.58, 2.29, 33.82], [-5.5, 4.09, 32.86], [-2.66, 4.09, 32.86], [-4.08, 6.54, 32.86], [-5.59, 7.51, 31.91], [-4.08, 4.9, 31.59], [-4.18, 8.33, 30.64], [-7.01, 8.33, 30.64], [-5.59, 5.88, 30.64], [-2.57, 2.3, 29.67], [-5.58, 7.51, 29.36], [-3.99, 6.62, 28.43], [-5.62, 4.13, 28.43], [-2.65, 3.97, 28.43], [-4.09, 4.89, 27.33], [-2.61, 2.32, 27.18], [-2.6, 5.69, 26.21], [-5.54, 5.83, 26.2], [-4.2, 3.2, 26.21], [-5.59, 7.53, 25.53], [-8.6, 12.73, 37.7], [-2.52, 9.28, 37.3], [-8.66, 14.51, 37.29], [-1.07, 1.36, 37.3], [-7.09, 10.12, 36.32], [-1.07, 10.13, 36.15], [-1.15, 8.39, 35.09], [-8.57, 10.92, 35.09], [-7.05, 13.67, 35.09], [-8.6, 12.73, 34.14], [-7.1, 10.12, 33.82], [-0.98, 6.7, 32.86], [-7.18, 11.92, 32.86], [-8.6, 14.37, 32.86], [-1.07, 10.12, 31.91], [-8.6, 12.73, 31.59], [-8.7, 5.72, 30.64], [-2.49, 10.94, 30.64], [-1.07, 8.49, 30.64], [-7.1, 10.12, 29.69], [-1.08, 10.12, 29.35], [-8.52, 14.47, 28.4], [-1.11, 6.72, 28.42], [-7.15, 11.79, 28.44], [-8.58, 12.69, 27.35], [-7.09, 10.13, 27.19], [-7.08, 13.5, 26.29], [-1.01, 8.37, 26.22], [-8.67, 11.02, 26.23], [-1.06, 10.13, 25.75], [-8.6, 7.51, 37.7], [-2.52, 4.06, 37.3], [-8.66, 9.29, 37.29], [-1.07, 6.58, 37.3], [-7.09, 4.9, 36.32], [-1.07, 4.91, 36.15], [-1.15, 3.17, 35.09], [-8.57, 5.7, 35.09], [-7.05, 8.45, 35.09], [-8.6, 7.51, 34.14], [-7.1, 4.9, 33.82], [-0.98, 1.48, 32.86], [-7.18, 6.7, 32.86], [-8.6, 9.15, 32.86], [-1.07, 4.9, 31.91], [-8.6, 7.51, 31.59], [-8.7, 10.94, 30.64], [-2.49, 5.72, 30.64], [-1.07, 3.27, 30.64], [-7.1, 4.9, 29.67], [-1.08, 4.9, 29.37], [-8.5, 9.25, 28.45], [-1.12, 1.49, 28.4], [-7.15, 6.57, 28.42], [-8.58, 7.55, 27.36], [-7.07, 4.9, 27.18], [-7.08, 8.32, 26.22], [-1.01, 3.2, 26.31], [-8.61, 5.85, 26.23], [-1.07, 4.9, 25.54]], "relaxed_positions_A": [[-9.02, 13.96, 7.1], [-3.0, 6.92, 7.1], [-8.95, 10.44, 7.11], [-6.99, 10.44, 7.62], [-3.98, 8.69, 8.72], [-0.96, 6.96, 8.72], [-0.96, 10.44, 9.81], [-5.03, 10.44, 10.32], [-7.97, 12.13, 10.33], [-1.94, 8.74, 10.33], [-4.02, 8.74, 13.6], [-1.01, 6.92, 13.6], [-6.96, 10.44, 13.6], [-1.98, 5.22, 14.11], [-1.99, 8.69, 15.21], [-8.01, 12.18, 15.21], [-5.0, 10.44, 16.31], [-3.04, 10.44, 16.82], [-2.97, 6.92, 16.83], [-8.99, 13.96, 16.83], [-2.21, 8.68, 20.18], [-8.28, 12.03, 20.06], [-2.13, 5.14, 20.1], [-9.25, 10.38, 20.77], [-0.14, 8.57, 21.61], [-3.19, 6.85, 21.62], [-3.28, 10.24, 23.26], [-0.6, 10.36, 23.16], [-1.26, 7.01, 23.21], [-4.53, 8.51, 23.13], [-6.01, 8.74, 7.1], [-9.02, 6.92, 7.1], [-5.93, 5.22, 7.11], [-3.97, 5.22, 7.62], [-0.96, 3.48, 8.72], [-6.99, 6.96, 8.72], [-6.99, 10.44, 9.81], [-2.02, 5.22, 10.32], [-4.95, 6.92, 10.33], [-7.97, 8.74, 10.33], [-1.01, 3.52, 13.6], [-7.04, 6.92, 13.6], [-3.95, 5.22, 13.6], [-8.01, 5.22, 14.11], [-8.01, 8.69, 15.21], [-5.0, 6.96, 15.21], [-1.99, 5.22, 16.31], [-0.03, 5.22, 16.82], [-8.99, 6.92, 16.83], [-5.98, 8.74, 16.83], [-8.33, 8.67, 20.09], [-5.21, 6.83, 20.0], [-8.13, 5.15, 20.05], [-6.18, 5.14, 20.54], [-6.3, 8.67, 21.44], [-0.16, 1.74, 21.68], [-0.15, 5.2, 23.08], [-7.12, 10.4, 23.14], [-7.02, 6.82, 23.37], [-1.3, 3.36, 23.24], [-3.0, 3.52, 7.1], [-6.01, 12.13, 7.1], [-2.92, 10.44, 7.11], [-0.96, 10.44, 7.62], [-6.99, 13.91, 8.72], [-3.98, 12.18, 8.72], [-3.98, 5.22, 9.81], [-8.04, 5.22, 10.32], [-1.94, 1.7, 10.33], [-4.95, 3.52, 10.33], [-7.04, 13.96, 13.6], [-4.02, 12.13, 13.6], [-0.93, 10.44, 13.6], [-5.0, 10.44, 14.11], [-5.0, 3.48, 15.21], [-1.99, 1.74, 15.21], [-8.02, 5.22, 16.31], [-6.06, 5.22, 16.82], [-5.98, 12.13, 16.83], [-2.97, 3.52, 16.83], [-5.21, 3.45, 19.99], [-2.2, 1.55, 20.24], [-5.03, 10.35, 20.09], [-3.15, 10.31, 20.93], [-3.2, 3.39, 21.61], [-6.22, 12.05, 21.46], [-6.1, 5.11, 22.76], [-4.15, 5.11, 23.24], [-4.36, 12.1, 23.2], [-6.98, 13.78, 23.27], [-3.95, 10.24, 37.56], [-6.91, 12.01, 37.16], [-4.01, 12.01, 37.16], [-5.46, 4.08, 37.16], [-2.44, 7.63, 36.18], [-5.46, 12.85, 36.01], [-5.54, 11.12, 34.96], [-3.92, 8.43, 34.96], [-2.4, 11.17, 34.95], [-3.95, 10.24, 34.0], [-2.45, 7.63, 33.68], [-5.37, 9.42, 32.72], [-2.53, 9.43, 32.73], [-3.95, 11.88, 32.73], [-5.46, 12.85, 31.78], [-3.95, 10.24, 31.45], [-4.05, 3.23, 30.5], [-6.88, 13.67, 30.5], [-5.46, 11.22, 30.5], [-2.45, 7.63, 29.55], [-5.46, 12.86, 29.22], [-3.86, 12.01, 28.28], [-5.55, 9.43, 28.28], [-2.45, 9.26, 28.28], [-3.97, 10.23, 27.25], [-2.47, 7.59, 27.0], [-2.46, 11.09, 26.11], [-5.42, 11.14, 26.08], [-4.0, 8.52, 26.11], [-5.44, 12.83, 25.37], [-3.95, 5.02, 37.56], [-6.91, 6.79, 37.16], [-4.01, 6.79, 37.16], [-5.46, 9.3, 37.16], [-2.44, 2.41, 36.18], [-5.46, 7.63, 36.01], [-5.54, 5.9, 34.96], [-3.92, 3.21, 34.96], [-2.4, 5.95, 34.95], [-3.95, 5.02, 34.0], [-2.45, 2.41, 33.68], [-5.37, 4.21, 32.72], [-2.53, 4.21, 32.73], [-3.95, 6.66, 32.73], [-5.46, 7.63, 31.78], [-3.95, 5.02, 31.45], [-4.05, 8.45, 30.5], [-6.88, 8.45, 30.5], [-5.46, 6.0, 30.5], [-2.45, 2.41, 29.55], [-5.45, 7.63, 29.22], [-3.86, 6.8, 28.29], [-5.52, 4.23, 28.29], [-2.5, 4.08, 28.28], [-3.92, 5.04, 27.21], [-2.44, 2.42, 27.05], [-2.47, 5.85, 26.05], [-5.43, 5.92, 26.09], [-4.01, 3.28, 26.07], [-5.46, 7.63, 25.36], [-8.47, 12.85, 37.56], [-2.39, 9.4, 37.16], [-8.53, 14.62, 37.16], [-0.94, 1.47, 37.16], [-6.97, 10.24, 36.18], [-0.94, 10.24, 36.01], [-1.02, 8.51, 34.96], [-8.44, 11.04, 34.96], [-6.92, 13.78, 34.95], [-8.48, 12.85, 34.0], [-6.97, 10.24, 33.68], [-0.85, 6.81, 32.72], [-7.06, 12.04, 32.73], [-8.47, 14.49, 32.73], [-0.94, 10.24, 31.78], [-8.47, 12.85, 31.45], [-8.57, 5.84, 30.5], [-2.36, 11.06, 30.5], [-0.94, 8.61, 30.5], [-6.96, 10.24, 29.56], [-0.94, 10.24, 29.22], [-8.38, 14.61, 28.29], [-1.01, 6.83, 28.27], [-6.98, 11.87, 28.3], [-8.47, 12.81, 27.23], [-6.99, 10.24, 27.02], [-6.95, 13.63, 26.18], [-0.91, 8.52, 26.08], [-8.53, 11.12, 26.08], [-0.94, 10.25, 25.47], [-8.47, 7.63, 37.56], [-2.39, 4.18, 37.16], [-8.53, 9.4, 37.16], [-0.94, 6.69, 37.16], [-6.97, 5.02, 36.18], [-0.94, 5.03, 36.01], [-1.02, 3.29, 34.96], [-8.44, 5.82, 34.96], [-6.92, 8.56, 34.95], [-8.48, 7.63, 34.0], [-6.97, 5.02, 33.68], [-0.85, 1.6, 32.72], [-7.06, 6.82, 32.73], [-8.47, 9.27, 32.73], [-0.94, 5.02, 31.78], [-8.47, 7.63, 31.45], [-8.57, 11.06, 30.5], [-2.36, 5.84, 30.5], [-0.94, 3.39, 30.5], [-6.97, 5.01, 29.55], [-0.94, 5.02, 29.22], [-8.37, 9.41, 28.3], [-1.02, 1.6, 28.29], [-7.0, 6.67, 28.27], [-8.45, 7.66, 27.24], [-6.96, 4.98, 27.06], [-6.94, 8.46, 26.06], [-0.86, 3.28, 26.2], [-8.51, 5.89, 26.13], [-0.94, 4.98, 25.34]], "largest_force_eV_per_A": 0.139}, "notes_on_the_results": {"warnings": ["The crystals have begun to react or mix, and the values include that. These atoms have lost at least half of their shortest bonds to their own crystal, and are bonded to the other: 1 S of MnPS₃ (from P to Ti).", "Alone, the slab of Ti₂O₃ has rearranged, moving an atom of Ti by 1.6 Å. Its bare levels are that slab's, and the work is measured against it."]}, "run_times": ["structure search with the learned potential PET-MAD and D3 (210 atoms): 356 s on 16 vCPUs (AMD EPYC).", "r²SCAN+rVV10 potentials and edges of a bulk crystal in our DFT code (10 atoms): 22 s on 16 vCPUs (AMD EPYC).", "HSE06 band edges of a bulk crystal in our DFT code (10 atoms): 52 s on 16 vCPUs (AMD EPYC).", "r²SCAN+rVV10 relaxation of a slab in our DFT code (210 atoms): 7,524 s on 16 vCPUs (AMD EPYC).", "r²SCAN+rVV10 relaxation of a slab in our DFT code, 4 runs (90 to 210 atoms): 71 to 4,014 s each on 16 vCPUs (AMD EPYC).", "r²SCAN+rVV10 single point of a slab in our DFT code, 3 runs (90 to 210 atoms): 40 to 434 s each on 16 vCPUs (AMD EPYC).", "a step, with no result as it stopped with an error: 7,024 s on 16 vCPUs (AMD EPYC)."]}